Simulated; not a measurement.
{"material": "Fd-3m HfMo₂(111) on Fm-3m HfO₂(111)", "family": "metals on semiconductors and insulators", "design": {"substrate": "HfO2 Fm-3m", "film": "HfMo2", "fit": 1}, "method": "One abrupt interface between two stoichiometric slabs in vacuum, at 0 K, with the film strained to the substrate. Indices are on the axes of each space group's standard setting. Each crystal was relaxed beforehand in r²SCAN+rVV10 in VASP. The learned potential PET-MAD ranked its faces and endings, and with D3 chose the arrangement, and but for magnetic metals and some other magnets set the film's thinning and inner displacements and each slab's far face, which DFT holds as they are. r²SCAN+rVV10 in our DFT code (PAW, 480 eV, dipole correction) relaxed up to 6 Å on each side of the interface, and the same atoms of each slab alone, for up to three pairs of endings. The values are those of the pair with the highest work of separation less the cost of its two cuts, which is the potential's less what the bare slabs gain in DFT. Band edges are those of the unstrained bulk crystals in HSE06, plus any spin–orbit shift from r²SCAN in VASP, lined up by the atoms' potentials in each slab's middle, and followed to the interface along any field there.", "check_against_measurements": {"summary": "The barriers were compared with published measurements on 249 pairs, whatever face was measured and with a pair's two barriers related by its measured gap, and were 0.45 eV off for electrons and 0.53 for holes (root mean square), with the largest misses on wide gaps. Their differences between two substrates under one metal beat predicting none, though for electrons only narrowly without the gaps of over 5 eV, but those between two metals on one substrate didn't: they were 0.44 eV off against 0.38, though 70% of those measured at 0.2 eV or more had the right sign. The works were compared with those of 62 pairs, mostly from liquid drops on ceramics or glass and then raised by 28% (the median by which the solid metals' calculated surface energies exceed their liquids' measured surface tensions), and were 0.76 J/m² too high on average, most of all on nitrides, SiC and diamond, and their differences were worse than predicting none (1.04 against 0.54 J/m²). The dipole is unchecked. Where two metals' barriers were calculated to differ by 0.65 eV or more, the measured difference was typically a third of that, so a ranking of metals is the calculation's, and may not hold in real contacts. The 25 electron barriers that were calculated at 0.6 eV or less, with 1.5 eV or more for holes, were 0.5 eV too low on average. About a fifth of the library was added after this comparison: most of its magnets, ordered alloys and semimetals, every crystal of over 24 atoms, and those with Pr, Nd or a noble gas. Eleven electron barriers with those metals, seven of them Cr's, were then 0.77 eV off, or 0.43 without Cr on BN, which was 2.2 eV too low. Three more were stopped unfinished.", "properties": {"electron barrier": {"bar": "missed, with an error in a change of substrate of 0.63 eV, against a bar of 0.40 and 1.31 for predicting no change", "least_change_taken_as_resolved": "0.65 eV"}, "hole barrier": {"bar": "missed, with an error in a change of substrate of 0.80 eV, against a bar of 0.40 and 1.71 for predicting no change", "least_change_taken_as_resolved": "0.8 eV"}}, "failed": {"a barrier's change between two metals on one substrate": "an error of 0.44 eV, against a bar of 0.40 and 0.38 for predicting no change", "work of separation": "an error in a change of 1.04 J/m², against a bar of 0.45 and 0.54 for predicting no change"}}, "known_limit": "Against measurements of liquid metals on crystals with a gap, this method's works of separation did worse than predicting no change. They are those of ideal, clean faces, and can be many times the measured ones, above all on diamond, SiC and nitrides. Our DFT code often warns that a k-mesh, which is shifted off Γ, lacks the crystal's symmetry. For 107 bulk crystals with that warning, the HSE06 gaps were within 0.1 eV of VASP's. Its effect on the slabs is untested.", "warnings": ["Nothing tests how far the two crystals would react in time, or whether this interface could be grown. Other faces, endings or oxygen contents can give very different values."], "caution": "Some of these results are doubtful; see the notes after them.", "substrate": {"formula": "HfO2", "space_group": "Fm-3m", "lattice_lengths_A": [5.038, 5.038, 5.038], "face": "(111)", "cells_in_the_ending": 1, "outer_planes_before_relaxing": "O, Hf at 0.7 Å, O at 1.5 Å, O at 2.9 Å", "on_the_relaxed_bare_face": "each element's outermost atom lies at a depth of 0.0 Å for O and 0.8 Å for Hf", "hse06_gap_eV": 5.43, "r2scan_rvv10_gap_without_spin_orbit_coupling_eV": 4.29, "spin_orbit_coupling_included": true, "bare_ionisation_energy_eV": 7.87, "bare_electron_affinity_eV": 2.43}, "film": {"formula": "HfMo2", "space_group": "Fd-3m", "lattice_lengths_A": [7.535, 7.535, 7.535], "face": "(111)", "cells_in_the_ending": 1, "outer_planes_before_relaxing": "Hf, Mo at 0.5 Å, Hf at 1.1 Å, Mo₃ at 2.7 Å", "on_the_relaxed_bare_face": "each element's outermost atom lies at a depth of 0.0 Å for Hf and 0.5 Å for Mo", "note": "The lattice lengths are the unstrained crystal's, and the bare levels the strained film's.", "bare_work_function_eV": 3.61}, "fit": "3 cells of HfMo₂(111) on 7 of HfO₂(111), with [1-21] along [2-31], in 76.9 Å² and 201 atoms; the film is strained by +2.1% and +2.1% in the plane and −2.2% along its normal", "values": {"electron_barrier_eV": 1.31, "hole_barrier_eV": 4.12, "work_of_separation_J_per_m2": 2.2, "shortest_distance_across_A": 2.1, "interface_dipole_eV": -0.14}, "standard_errors": {}, "definitions": {"electron_barrier_eV": "The substrate's conduction edge less the Fermi level.", "hole_barrier_eV": "The Fermi level less the substrate's valence edge.", "work_of_separation_J_per_m2": "The energy to part the interface into two relaxed slabs, with the film still strained.", "shortest_distance_across_A": "The shortest distance between an atom of the substrate and one of the film.", "interface_dipole_eV": "How far joining raises the film's levels against the substrate's, from where a common vacuum level puts them."}, "search": ["the learned potential PET-MAD, with D3's dispersion, relaxed 48 placings of 3 pairs of endings, and has a work of separation of 2.31 J/m² for this one", "HfO₂ ends, before relaxing and in one cell of its face, in O, Hf at 0.7 Å, O at 1.5 Å, O at 2.9 Å", "HfMo₂ ends, before relaxing and in one cell of its face, in Hf, Mo at 0.5 Å, Hf at 1.1 Å, Mo₃ at 2.7 Å"], "other_endings": ["in the same DFT with HfMo₂ ending in Mo₃, Hf at 1.6 Å, Mo at 2.2 Å, Hf at 2.7 Å, which ranks 0.32 J/m² behind: electron barrier 1.62 eV, hole barrier 3.81 eV, dipole +0.63 eV and work of separation 1.83 J/m², with a bare work function of 4.68 eV for HfMo₂ and Mo–O nearest across (its joined cell's furthest atom, of O, moved 0.85 Å; less sure, for the start of a reaction or of mixing)", "in the same DFT with HfMo₂ ending in Hf, Mo₃ at 1.6 Å, which ranks 1.08 J/m² behind: electron barrier 0.39 eV, hole barrier 5.04 eV, dipole +0.29 eV and work of separation 1.30 J/m², with a bare work function of 3.12 eV for HfMo₂ and Hf–O nearest across (its joined cell's furthest atom, of O, moved 0.75 Å; less sure, for charge in r²SCAN's own bands)"], "bonding": "shortest distance across 2.10 Å (Hf–O, the film's atom first); contacts within 1.17 times their covalent radii and 0.7 Å of both atoms' shortest: Hf–O 9.1 per nm² at 2.10–2.22 Å, Mo–O 5.2 per nm² at 2.23–2.37 Å, Mo–Hf 2.6 per nm² at 2.92–2.95 Å", "structure": {"cell_A": [[-1.781, 9.255, 0.0], [-7.125, -6.17, 0.0], [0.0, 0.0, 44.8]], "symbols": "O Hf O O Hf O O Hf O O Hf O O Hf O O Hf O O Hf O O Hf O O Hf O O Hf O O Hf O O Hf O O Hf O O Hf O O Hf O O Hf O O Hf O O Hf O O Hf O O Hf O O Hf O O Hf O O Hf O O Hf O O Hf O O Hf O O Hf O O Hf O O Hf O O Hf O O Hf O O Hf O O Hf O O Hf O O Hf O O Hf O O Hf O O Hf O O Hf O O Hf O O Hf O O Hf O O Hf O O Hf O O Hf O O Hf O O Hf O O Hf O O Hf O Mo Mo Mo Hf Mo Hf Mo Mo Mo Hf Mo Hf Mo Mo Mo Hf Mo Hf Mo Mo Mo Hf Mo Hf Mo Mo Mo Hf Mo Hf Mo Mo Mo Hf Mo Hf Mo Mo Mo Hf Mo Hf Mo Mo Mo Hf Mo Hf Mo Mo Mo Hf Mo Hf", "substrate_atoms": 147, "positions_from_the_learned_potential_A": [[-5.34, -1.03, 6.58], [-5.35, -3.09, 7.38], [-3.56, -2.06, 8.11], [-5.34, -3.09, 9.52], [-3.57, -2.06, 10.26], [-5.34, -1.03, 10.98], [-3.56, -2.06, 12.45], [-5.34, -1.03, 13.18], [-5.34, -3.09, 13.91], [-5.34, -1.03, 15.36], [-5.34, -3.09, 16.09], [-3.56, -2.06, 16.82], [-5.34, -3.09, 18.27], [-3.56, -2.06, 19.0], [-5.34, -1.03, 19.72], [-3.56, -2.04, 21.16], [-5.35, -1.0, 21.84], [-5.29, -2.88, 22.73], [-5.5, -0.79, 24.39], [-5.28, -2.82, 24.87], [-3.26, -1.77, 25.22], [-7.12, 2.06, 6.58], [-7.13, -0.01, 7.38], [-5.34, 1.03, 8.11], [-7.12, -0.0, 9.52], [-5.35, 1.03, 10.26], [-7.12, 2.06, 10.98], [-5.34, 1.03, 12.45], [-7.12, 2.06, 13.18], [-7.12, 0.0, 13.91], [-7.12, 2.06, 15.36], [-7.12, 0.0, 16.09], [-5.34, 1.03, 16.82], [-7.12, 0.0, 18.27], [-5.34, 1.03, 19.0], [-7.12, 2.06, 19.72], [-5.34, 1.02, 21.24], [-7.16, 2.02, 21.91], [-7.23, -0.04, 22.69], [-6.97, 1.95, 24.18], [-7.46, -0.13, 24.92], [-5.1, 1.57, 26.09], [-3.56, 2.06, 6.58], [-3.57, -0.01, 7.38], [-1.78, 1.03, 8.11], [-3.56, -0.0, 9.52], [-1.79, 1.03, 10.26], [-3.56, 2.06, 10.98], [-1.78, 1.03, 12.45], [-3.56, 2.06, 13.18], [-3.56, 0.0, 13.91], [-3.56, 2.06, 15.36], [-3.56, 0.0, 16.09], [-1.78, 1.03, 16.82], [-3.56, 0.0, 18.27], [-1.78, 1.03, 19.0], [-3.56, 2.06, 19.72], [-1.75, 1.0, 21.19], [-3.56, 2.05, 21.86], [-3.54, -0.04, 22.73], [-3.57, 2.23, 24.11], [-3.78, 0.27, 24.9], [-1.64, 2.14, 26.71], [-5.34, 5.14, 6.58], [-5.35, 3.08, 7.38], [-3.56, 4.11, 8.11], [-5.34, 3.08, 9.52], [-3.57, 4.11, 10.26], [-5.34, 5.14, 10.98], [-3.56, 4.11, 12.45], [-5.34, 5.14, 13.18], [-5.34, 3.09, 13.91], [-5.34, 5.14, 15.36], [-5.34, 3.09, 16.09], [-3.56, 4.11, 16.82], [-5.34, 3.09, 18.27], [-3.56, 4.11, 19.0], [-5.34, 5.14, 19.72], [-3.56, 4.16, 21.28], [-5.35, 5.21, 21.9], [-5.36, 3.1, 22.59], [-5.44, 5.16, 24.12], [-5.34, 3.18, 24.67], [-4.02, 4.17, 26.08], [-7.12, -4.11, 6.58], [-1.78, 9.25, 7.38], [-7.12, 4.11, 8.11], [-1.78, 9.25, 9.52], [-7.13, 4.11, 10.26], [-7.12, -4.12, 10.98], [-7.12, 4.11, 12.45], [-7.12, -4.11, 13.18], [-0.0, 0.0, 13.91], [-7.12, -4.11, 15.36], [-0.0, 0.0, 16.09], [-7.12, 4.11, 16.82], [-0.0, 0.0, 18.27], [-7.12, 4.11, 19.0], [-7.12, -4.11, 19.72], [-7.14, 4.15, 21.28], [-7.1, -4.11, 21.83], [-1.81, 9.08, 22.75], [-6.83, -4.18, 24.12], [-8.68, 3.06, 24.9], [-6.98, 3.96, 25.87], [-1.78, 5.14, 6.58], [-1.78, 3.08, 7.38], [-7.12, -2.06, 8.11], [-1.78, 3.08, 9.52], [-7.13, -2.06, 10.26], [-1.78, 5.14, 10.98], [-7.12, -2.06, 12.45], [-1.78, 5.14, 13.18], [-1.78, 3.09, 13.91], [-1.78, 5.14, 15.36], [-1.78, 3.09, 16.09], [-7.12, -2.06, 16.82], [-1.78, 3.09, 18.27], [-7.12, -2.06, 19.0], [-1.78, 5.14, 19.72], [-7.12, -2.07, 21.2], [-1.79, 5.15, 21.88], [-1.7, 2.98, 22.59], [-1.98, 4.86, 24.19], [-1.57, 2.7, 24.66], [-7.24, -2.18, 25.53], [-1.78, -1.03, 6.58], [-3.57, 6.16, 7.38], [-1.78, 7.2, 8.11], [-3.56, 6.17, 9.52], [-1.79, 7.2, 10.26], [-1.78, -1.03, 10.98], [-1.78, 7.2, 12.45], [-1.78, -1.03, 13.18], [-3.56, 6.17, 13.91], [-1.78, -1.03, 15.36], [-3.56, 6.17, 16.09], [-1.78, 7.2, 16.82], [-3.56, 6.17, 18.27], [-1.78, 7.2, 19.0], [-1.78, -1.03, 19.72], [-1.8, 7.16, 21.16], [-1.78, -1.03, 21.8], [-3.58, 6.35, 22.82], [-1.73, 0.54, 24.71], [-3.62, 5.91, 25.0], [-2.07, 7.25, 25.19], [-2.88, 5.88, 38.21], [-5.65, 5.35, 38.21], [-3.81, 3.21, 38.22], [-6.5, 2.76, 36.79], [-4.12, 4.81, 36.22], [-5.31, -3.41, 35.68], [-5.31, 3.78, 34.1], [-7.98, 3.27, 34.11], [-4.42, 6.35, 34.1], [-5.31, -3.42, 32.52], [-6.49, 2.76, 31.99], [-4.13, 4.83, 31.46], [-7.7, 1.67, 29.89], [-4.99, 2.21, 29.87], [-6.79, 4.23, 29.87], [-4.06, 4.85, 28.12], [-1.77, 7.02, 27.48], [-6.56, 2.58, 27.44], [-4.66, 0.74, 38.21], [-7.43, 0.21, 38.21], [-5.59, -1.94, 38.22], [-1.15, 3.78, 36.79], [-5.9, -0.33, 36.22], [-1.74, 6.87, 35.68], [-7.09, -1.36, 34.1], [-2.63, 4.3, 34.11], [-6.2, 1.21, 34.1], [-1.75, 6.87, 32.52], [-1.15, 3.78, 32.01], [-5.89, -0.32, 31.5], [-2.37, 2.8, 29.93], [-6.81, -2.88, 29.92], [-1.46, 5.39, 29.91], [-5.85, -0.35, 28.37], [-3.5, 1.49, 27.7], [-0.99, 3.95, 27.5], [-6.45, -4.41, 38.21], [-2.09, 1.24, 38.21], [-2.03, 8.35, 38.22], [-2.93, -1.36, 36.79], [-0.56, 0.7, 36.22], [-3.53, 1.73, 35.68], [-1.74, -0.33, 34.1], [-4.41, -0.84, 34.11], [-0.85, 2.24, 34.1], [-3.53, 1.73, 32.52], [-2.92, -1.36, 31.97], [-0.55, 0.69, 31.48], [-4.08, -2.39, 29.9], [-3.18, 7.39, 29.83], [-3.21, 0.21, 29.84], [-0.66, 0.74, 28.27], [-5.22, -3.44, 27.92], [-2.99, -1.46, 27.37]], "relaxed_positions_A": [[-5.34, -1.03, 6.58], [-5.35, -3.09, 7.38], [-3.56, -2.06, 8.11], [-5.34, -3.09, 9.52], [-3.57, -2.06, 10.26], [-5.34, -1.03, 10.98], [-3.56, -2.06, 12.45], [-5.34, -1.03, 13.18], [-5.34, -3.09, 13.91], [-5.34, -1.03, 15.36], [-5.34, -3.09, 16.09], [-3.56, -2.06, 16.82], [-5.34, -3.09, 18.27], [-3.56, -2.06, 19.0], [-5.34, -1.03, 19.72], [-3.56, -2.03, 21.11], [-5.36, -0.98, 21.91], [-5.28, -2.91, 22.63], [-5.49, -0.76, 24.31], [-5.27, -2.77, 24.92], [-3.27, -1.79, 25.21], [-7.12, 2.06, 6.58], [-7.13, -0.01, 7.38], [-5.34, 1.03, 8.11], [-7.12, -0.0, 9.52], [-5.35, 1.03, 10.26], [-7.12, 2.06, 10.98], [-5.34, 1.03, 12.45], [-7.12, 2.06, 13.18], [-7.12, 0.0, 13.91], [-7.12, 2.06, 15.36], [-7.12, 0.0, 16.09], [-5.34, 1.03, 16.82], [-7.12, 0.0, 18.27], [-5.34, 1.03, 19.0], [-7.12, 2.06, 19.72], [-5.34, 1.02, 21.22], [-7.19, 2.04, 21.99], [-7.24, -0.02, 22.68], [-7.01, 2.01, 24.16], [-7.51, -0.13, 24.93], [-5.09, 1.56, 26.03], [-3.56, 2.06, 6.58], [-3.57, -0.01, 7.38], [-1.78, 1.03, 8.11], [-3.56, -0.0, 9.52], [-1.79, 1.03, 10.26], [-3.56, 2.06, 10.98], [-1.78, 1.03, 12.45], [-3.56, 2.06, 13.18], [-3.56, 0.0, 13.91], [-3.56, 2.06, 15.36], [-3.56, 0.0, 16.09], [-1.78, 1.03, 16.82], [-3.56, 0.0, 18.27], [-1.78, 1.03, 19.0], [-3.56, 2.06, 19.72], [-1.77, 1.01, 21.14], [-3.55, 2.03, 21.9], [-3.52, -0.06, 22.71], [-3.58, 2.2, 24.06], [-3.75, 0.24, 24.98], [-0.26, 1.69, 26.61], [-5.34, 5.14, 6.58], [-5.35, 3.08, 7.38], [-3.56, 4.11, 8.11], [-5.34, 3.08, 9.52], [-3.57, 4.11, 10.26], [-5.34, 5.14, 10.98], [-3.56, 4.11, 12.45], [-5.34, 5.14, 13.18], [-5.34, 3.09, 13.91], [-5.34, 5.14, 15.36], [-5.34, 3.09, 16.09], [-3.56, 4.11, 16.82], [-5.34, 3.09, 18.27], [-3.56, 4.11, 19.0], [-5.34, 5.14, 19.72], [-3.54, 4.15, 21.26], [-5.34, 5.23, 21.94], [-5.36, 3.1, 22.56], [-5.45, 5.14, 24.1], [-5.33, 3.16, 24.67], [-4.01, 4.12, 26.03], [-7.12, -4.11, 6.58], [-1.78, 9.25, 7.38], [-7.12, 4.11, 8.11], [-1.78, 9.25, 9.52], [-7.13, 4.11, 10.26], [-7.12, -4.12, 10.98], [-7.12, 4.11, 12.45], [-7.12, -4.11, 13.18], [0.0, 0.0, 13.91], [-7.12, -4.11, 15.36], [0.0, 0.0, 16.09], [-7.12, 4.11, 16.82], [0.0, 0.0, 18.27], [-7.12, 4.11, 19.0], [-7.12, -4.11, 19.72], [-7.14, 4.13, 21.23], [-7.04, -4.12, 21.9], [-1.84, 9.11, 22.72], [-6.74, -4.22, 24.06], [-8.7, 3.1, 25.08], [-6.85, 3.83, 25.98], [-1.78, 5.14, 6.58], [-1.78, 3.08, 7.38], [-7.12, -2.06, 8.11], [-1.78, 3.08, 9.52], [-7.13, -2.06, 10.26], [-1.78, 5.14, 10.98], [-7.12, -2.06, 12.45], [-1.78, 5.14, 13.18], [-1.78, 3.09, 13.91], [-1.78, 5.14, 15.36], [-1.78, 3.09, 16.09], [-7.12, -2.06, 16.82], [-1.78, 3.09, 18.27], [-7.12, -2.06, 19.0], [-1.78, 5.14, 19.72], [-7.14, -2.05, 21.18], [-1.8, 5.14, 21.94], [-1.67, 2.93, 22.61], [-2.03, 4.86, 24.09], [-1.54, 2.63, 24.65], [-7.26, -2.17, 25.4], [-1.78, -1.03, 6.58], [-3.57, 6.16, 7.38], [-1.78, 7.2, 8.11], [-3.56, 6.17, 9.52], [-1.79, 7.2, 10.26], [-1.78, -1.03, 10.98], [-1.78, 7.2, 12.45], [-1.78, -1.03, 13.18], [-3.56, 6.17, 13.91], [-1.78, -1.03, 15.36], [-3.56, 6.17, 16.09], [-1.78, 7.2, 16.82], [-3.56, 6.17, 18.27], [-1.78, 7.2, 19.0], [-1.78, -1.03, 19.72], [-1.81, 7.16, 21.14], [-1.78, -1.01, 21.81], [-3.62, 6.35, 22.77], [-1.73, 0.57, 24.71], [-3.62, 5.89, 25.01], [-2.1, 7.26, 25.08], [-2.91, 5.66, 38.2], [-5.67, 5.14, 38.19], [-3.83, 2.99, 38.2], [-6.52, 2.54, 36.78], [-4.14, 4.6, 36.2], [-5.33, -3.63, 35.66], [-5.33, 3.57, 34.09], [-8.0, 3.05, 34.09], [-4.44, 6.14, 34.09], [-5.33, -3.63, 32.5], [-6.51, 2.55, 31.97], [-4.14, 4.6, 31.4], [-7.75, 1.47, 29.88], [-5.05, 2.01, 29.84], [-6.84, 4.06, 29.79], [-4.08, 4.62, 28.07], [-1.83, 6.83, 27.39], [-6.58, 2.3, 27.41], [-4.69, 0.52, 38.2], [-7.45, -0.01, 38.19], [-5.61, -2.15, 38.2], [-1.17, 3.57, 36.78], [-5.92, -0.55, 36.2], [-1.77, 6.65, 35.66], [-7.11, -1.57, 34.09], [-2.65, 4.08, 34.09], [-6.22, 1.0, 34.09], [-1.77, 6.65, 32.5], [-1.2, 3.57, 31.97], [-5.93, -0.56, 31.47], [-2.38, 2.55, 29.8], [-6.83, -3.14, 29.91], [-1.5, 5.16, 29.81], [-5.91, -0.66, 28.41], [-3.7, 1.32, 27.76], [-0.97, 3.63, 27.41], [-6.47, -4.62, 38.2], [-2.11, 1.02, 38.19], [-2.05, 8.13, 38.2], [-2.96, -1.57, 36.78], [-0.58, 0.48, 36.2], [-3.55, 1.51, 35.66], [-1.77, -0.55, 34.09], [-4.44, -1.06, 34.09], [-0.88, 2.02, 34.09], [-3.55, 1.51, 32.5], [-2.95, -1.59, 31.98], [-0.59, 0.49, 31.43], [-4.15, -2.68, 29.87], [-3.24, 7.12, 29.79], [-3.27, -0.08, 29.86], [-0.69, 0.47, 28.27], [-5.33, -3.88, 27.62], [-3.14, -1.69, 27.38]], "largest_force_eV_per_A": 0.05}, "notes_on_the_results": {"warnings": ["The joined cell has rearranged, moving an atom of O in HfO₂ by 2.0 Å, and another search could end elsewhere."]}, "run_times": ["structure search with the learned potential PET-MAD and D3 (201 atoms): 897 s on 16 vCPUs (AMD EPYC).", "r²SCAN+rVV10 potentials and edges of a bulk crystal in our DFT code (3 atoms): 7 s on 16 vCPUs (Intel Xeon).", "HSE06 band edges of a bulk crystal in our DFT code (3 atoms): 8 s on 16 vCPUs (Intel Xeon).", "r²SCAN+rVV10 relaxation of a slab in our DFT code, 7 runs (54 to 201 atoms): 50 to 1,957 s each on 16 vCPUs (AMD EPYC).", "r²SCAN+rVV10 single point of a slab in our DFT code, 3 runs (201 atoms): 408 to 519 s each on 60 vCPUs (AMD EPYC, Intel Xeon).", "r²SCAN+rVV10 single point of a slab in our DFT code, 4 runs (54 to 147 atoms): 35 to 133 s each on 16 vCPUs (AMD EPYC)."]}